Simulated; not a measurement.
{"formula": "K3LiIr2O9", "space_group": "P6_3/mmc", "property": "magnetic ordering temperature, exchange couplings and magnons", "method": {"name": "r²SCAN linear response, with a classical Monte Carlo", "program": "The DFT code and UppASD 6.0.2"}, "notes": ["These values belong to the calculated collinear order, which may well not be the real one, and another order would have others.", "The spins are turned slightly, with all the electrons free to relax, and the energy is mapped on E = −Σ J e·e over pairs of unit vectors, so a positive J favours parallel spins.", "The model leaves out anisotropy, which can hold a collinear order against a small gain.", "The Curie–Weiss temperature is much rougher than an ordering temperature, and can have the wrong sign where couplings compete.", "A coupling's neighbours are the number of such pairs that an atom of its first site has, on average.", "An element's sites are numbered as they come in the structure.", "The values leave out spin–orbit coupling.", "The remaining notes are on the crystal's structure and ground state.", "Without a U, r²SCAN can turn an insulating oxide or halide with moments into a metal.", "The magnetic orders were compared without spin–orbit coupling, which is strong on Ir, and can change which is lowest.", "r²SCAN can give a metal moments that are too large, or that the real one lacks, and can choose the wrong order."], "caution": "Some of these results are doubtful; see the notes after them.", "structure": {"cell": {"a": 5.806, "c": 13.829}, "sites": [["K", "2b", 0, 0, 0.25], ["K", "4f", "1/3", "2/3", 0.0991], ["Li", "2a", 0, 0, 0], ["Ir", "4f", "1/3", "2/3", 0.6473], ["O", "6h", 0.5259, 0.0518, 0.25], ["O", "12k", 0.1759, 0.3518, 0.5834]], "relaxed_in": "r²SCAN", "starting_structure": "a guess, made by putting other elements into another crystal's structure, and relaxing or resizing it with learned potentials"}, "values": {"neel_temperature_K": null, "mean_field_temperature_K": null, "curie_weiss_temperature_K": -29, "model_keeps_the_order": false, "magnon_bandwidth_meV": null, "mean_spins_with_what_they_induce_μB": {"Ir": 1.63}, "chief_couplings": [{"pair": "Ir–Ir", "distance_Å": 2.84, "neighbours": 1, "spins": "parallel", "J_meV": -7.5}, {"pair": "Ir–Ir", "distance_Å": 5.28, "neighbours": 3, "spins": "opposed", "J_meV": 9.1}, {"pair": "Ir–Ir", "distance_Å": 5.81, "neighbours": 6, "spins": "parallel", "J_meV": 0.8}, {"pair": "Ir–Ir", "distance_Å": 6.46, "neighbours": 6, "spins": "parallel", "J_meV": 1.0}, {"pair": "Ir–Ir", "distance_Å": 7.68, "neighbours": 6, "spins": "opposed", "J_meV": -7.0}, {"pair": "Ir–Ir", "distance_Å": 7.84, "neighbours": 3, "spins": "opposed", "J_meV": -3.3}, {"pair": "Ir–Ir", "distance_Å": 10.99, "neighbours": 1, "spins": "parallel", "J_meV": 3.2}]}, "ground_state": {"method": "r²SCAN", "program": "dft", "energy_above_hull_meV_per_atom": 0, "magnetic_order": "antiferromagnetic"}, "notes_on_the_results": {"notes": ["With all its spins parallel, the crystal lies 34 meV per spin above this order in r²SCAN, which is far more than in the model. So its spins don't follow the model, and none of these values can be relied on.", "An oxide or a halide without a gap is often a false metal, whose couplings can be far from the real crystal's.", "In this calculation it is a metal. The moment on O2 (0.29 μB) counts as induced, and not as a spin. Induced moments are by Hirshfeld's partitioning.", "All of one atom's couplings add up to: Ir +23.0 meV. In such a sum each counts as positive where it favours this order. The model fades them out between 12 and 24 Å, and each sum is of the faded ones, though the chief couplings are given whole. In the model, parallel spins lie 15 meV per spin above this order, with the structure held.", "Cooled in UppASD, the model ends in another collinear order, 18 meV per spin below this order. That gain is 61.0% of the cooled state's energy. In that state the Ir–Ir pairs at 5.28 Å that are opposed in this order have a mean cosine of +1.00, and the Ir–Ir pairs at 7.84 Å that are opposed in this order have a mean cosine of +1.00.", "In a classical Monte Carlo (UppASD) the cooled state orders at 140 K, against 228 K in mean field. Since that state isn't the collinear order that was calculated, neither of its temperatures is given as a value. Couplings from small turns may not hold so far from the calculated order, so they suggest only that turning some spins would lower it.", "The response is on a k-mesh of 324 points, with a smearing of 0.1 eV.", "A metal's distant couplings converge slowly. In our test on 142 metals of up to 16 atoms, by the force theorem, a k-mesh 1.5 times as fine, with the couplings faded out by 36 Å, changed the mean-field temperature by a median 1%. It changed those stiffnesses and magnon speeds that we would give as values by a median 3%, and one in ten by over 14%, and it reversed the order's stability against small turns in 9 of the metals.", "The remaining notes are on the crystal's structure and ground state.", "The Ir ions lie on a symmetry axis and, by a rough count from the net moment, may have their d level partly filled. Uniform strains that split it led to no clearly lower state, but no run started from a Jahn–Teller distortion that alternates from ion to ion. So r²SCAN could have missed a gap that needs such a distortion, or an order of the orbitals or charges."]}, "run_times": {"this_property": ["r²SCAN single point (30 atoms, 50 k-points, spin-polarised, light settings): 47 s on 4 vCPUs (Intel Xeon).", "r²SCAN single point with exchange couplings (30 atoms, 324 k-points, spin-polarised): 11 min on 16 vCPUs (Intel Xeon).", "UppASD, classical Heisenberg Monte Carlo temperature scan with the model's ground state (4 spins and 1,108 couplings per cell, supercells of some thousands of spins): 9.4 min on 2 vCPUs (AMD EPYC).", "Together these used 3.3 vCPU-hours."]}}